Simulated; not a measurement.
{"material": "amorphous Ge₃₇Te₆₃", "family": "chalcogenide glasses", "design": {"Ge": 37, "As": 0, "Sb": 0, "Si": 0, "Ga": 0, "chalcogens": {"Te": 100}}, "nominal_atomic_percent": {"Ge": 37, "Te": 63.0}, "method": "One small cell of this glass, which a learned potential quenched from the melt. r²SCAN-D3 in the DFT code relaxed the atoms without spin, in a cell whose volume the potential had set, and HSE06 was run on the result. A gap lies between a cell's highest filled and lowest empty levels at Γ. The gap without tail states leaves about four orbitals per hundred atoms out of each band. The formation energy is from the elements' crystals, with no correction. The quench is many orders of magnitude faster than any real melt's, and the glass has no hydrogen or pores, so a deposited film may be denser or lighter. This composition may crystallise or unmix when it is really melted. In tests r²SCAN-D3 lowered the potential's resting cells by 20 to 75 meV/atom, so the potential's structures are approximate.", "check_against_measurements": "None of these values has been checked against measurements.", "atoms_in_the_cell": {"Ge": 30, "Te": 51}, "shows_crystalline_order": false, "formation_energy_ev_per_atom": 0.05, "r2scan_gap_ev": 0.406, "r2scan_gap_without_tail_states_ev": 0.866, "hse06_gap_ev": 0.612, "hse06_gap_without_tail_states_ev": 1.16, "relaxation": {"converged": true, "steps": 15, "energy_change_ev": -2.163, "largest_force_left_ev_per_angstrom": 0.026}, "structure_from_the_learned_potential": {"cubic_cell_side_angstrom": 13.917, "positions_angstrom": {"Ge": [[13.485, 10.705, 12.049], [2.104, 2.048, 2.933], [11.908, 6.443, 8.815], [8.165, 12.757, 8.313], [12.784, 8.435, 5.188], [2.143, 4.315, 13.726], [2.564, 8.155, 3.128], [6.068, 10.08, 2.901], [8.77, 6.903, 6.294], [10.129, 3.707, 7.532], [13.1, 4.868, 1.459], [2.785, 0.544, 6.418], [5.851, 3.77, 0.327], [11.98, 1.062, 1.767], [2.107, 13.392, 9.951], [4.626, 1.377, 7.92], [5.569, 12.167, 6.182], [3.72, 2.563, 11.126], [8.849, 0.228, 0.685], [9.75, 7.946, 2.779], [3.032, 4.191, 5.944], [2.787, 11.89, 2.897], [12.615, 12.349, 8.188], [13.309, 9.976, 1.999], [8.618, 4.737, 11.249], [2.742, 8.105, 11.425], [5.975, 6.25, 3.885], [9.537, 3.725, 1.183], [7.4, 7.275, 0.001], [1.297, 7.333, 8.047]], "Te": [[3.776, 10.087, 4.736], [1.796, 9.72, 1.002], [10.762, 3.747, 10.082], [12.212, 7.499, 1.87], [9.275, 7.93, 8.826], [11.587, 11.532, 10.497], [10.784, 1.602, 13.341], [4.19, 3.943, 8.311], [0.524, 0.232, 1.662], [11.622, 5.446, 6.3], [13.576, 10.924, 4.374], [3.726, 5.741, 12.178], [7.367, 2.025, 1.983], [10.649, 1.406, 6.417], [4.952, 3.854, 4.162], [4.015, 0.25, 4.094], [8.506, 5.674, 3.281], [12.627, 1.124, 8.362], [8.837, 13.801, 10.624], [1.037, 2.396, 5.659], [13.099, 8.921, 7.903], [7.665, 12.552, 12.844], [7.002, 2.841, 11.979], [13.576, 4.036, 12.916], [8.461, 9.53, 1.137], [12.023, 11.368, 0.24], [1.154, 1.853, 10.406], [4.699, 0.051, 10.227], [6.974, 0.802, 6.862], [6.524, 10.766, 8.366], [7.652, 4.308, 7.202], [6.12, 7.727, 5.992], [7.545, 11.732, 4.459], [1.73, 6.47, 5.62], [1.788, 12.055, 12.172], [3.413, 8.52, 8.921], [7.127, 6.232, 9.591], [9.823, 6.072, 13.149], [11.644, 3.324, 3.128], [1.807, 12.275, 7.541], [4.446, 9.816, 12.613], [1.685, 5.146, 2.294], [10.289, 13.185, 2.695], [10.094, 9.181, 5.054], [5.041, 12.009, 1.35], [0.113, 8.162, 11.883], [10.252, 12.094, 6.773], [6.742, 8.646, 11.644], [4.843, 7.389, 1.816], [3.607, 2.076, 0.081], [0.502, 5.293, 9.39]]}}, "structure_relaxed_by_dft": {"cubic_cell_side_angstrom": 13.917, "positions_angstrom": {"Ge": [[13.763, 10.721, 12.011], [2.016, 2.126, 3.063], [11.975, 6.385, 8.983], [7.891, 12.618, 8.479], [12.92, 8.518, 5.132], [2.09, 4.385, 13.752], [2.352, 8.246, 3.217], [5.825, 10.153, 2.914], [8.923, 6.901, 6.297], [10.111, 3.722, 7.471], [12.85, 5.003, 1.15], [2.784, 0.523, 6.499], [5.991, 3.808, 0.502], [12.031, 0.965, 1.657], [2.347, 13.14, 10.043], [4.641, 1.368, 7.948], [5.515, 12.231, 5.955], [3.392, 2.529, 11.096], [8.772, 0.251, 0.686], [9.788, 7.966, 2.886], [3.164, 4.062, 5.981], [2.694, 11.996, 2.764], [12.75, 12.194, 7.719], [13.13, 10.324, 1.994], [8.779, 4.835, 11.271], [2.813, 8.032, 11.325], [5.996, 6.367, 3.941], [9.396, 3.665, 1.004], [7.482, 7.051, 0.077], [1.332, 7.019, 8.021]], "Te": [[3.593, 10.267, 4.717], [1.626, 9.831, 1.102], [10.769, 3.651, 10.028], [12.164, 7.824, 1.749], [9.186, 8.234, 8.658], [12.235, 11.979, 10.389], [10.669, 1.556, 13.293], [4.171, 3.887, 8.457], [0.609, 0.071, 1.97], [11.76, 5.428, 6.413], [13.33, 11.203, 4.48], [3.722, 5.684, 12.157], [7.337, 1.936, 2.106], [10.288, 1.312, 6.494], [5.048, 3.9, 4.12], [3.967, 0.393, 4.165], [8.548, 5.632, 3.302], [12.694, 1.072, 7.848], [8.962, 13.541, 10.67], [1.023, 2.427, 6.034], [13.307, 8.82, 7.853], [7.351, 12.792, 12.854], [7.178, 2.949, 12.085], [13.705, 3.589, 12.889], [8.281, 9.373, 1.295], [12.092, 11.598, 13.877], [0.995, 1.372, 10.535], [4.8, 0.228, 10.333], [6.92, 0.686, 6.783], [5.886, 11.027, 8.431], [7.636, 4.403, 7.35], [6.262, 7.907, 5.939], [7.564, 11.519, 4.452], [1.837, 6.289, 5.563], [2.17, 11.905, 12.403], [3.552, 8.07, 8.833], [7.315, 6.397, 9.61], [10.006, 6.323, 13.013], [11.468, 3.282, 2.88], [2.029, 12.126, 7.552], [4.438, 9.876, 12.33], [1.469, 5.42, 2.111], [10.265, 13.113, 2.615], [10.24, 9.151, 5.163], [5.012, 12.051, 1.262], [0.212, 8.13, 11.666], [9.957, 11.818, 7.104], [6.971, 8.539, 11.792], [4.711, 7.591, 1.941], [3.673, 2.256, 0.208], [0.515, 5.134, 9.524]]}}, "run_times": ["a learned potential's quench at 0.5 K/ps in LAMMPS, 4 melts to a run, 4 runs (400 atoms): 4,733 to 5,706 s each on 4 vCPUs (AMD EPYC).", "a learned potential's quench of 6 small cells in LAMMPS (81 atoms): 186 s on 4 vCPUs (AMD EPYC).", "r²SCAN-D3 relaxation, 6 runs (81 atoms): 121 to 248 s each on 16 vCPUs (AMD EPYC).", "r²SCAN-D3 single point, 6 runs (81 atoms): 9 to 16 s each on 16 vCPUs (AMD EPYC, Intel Xeon).", "HSE06 single point, 6 runs (81 atoms): 30 to 59 s each on 16 vCPUs (AMD EPYC, Intel Xeon)."]}